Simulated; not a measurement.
{"film": "amorphous In–Ga–Zn oxide (In:Ga:Zn = 5:1:6)", "defect": "one H in an oxygen vacancy", "series": "Single H atoms in oxygen vacancies in amorphous In–Ga–Zn oxide (In:Ga:Zn = 5:1:6), from site to site", "method": "Plane-wave PAW DFT in our DFT code, at the one k-point (¼, ¼, ¼) and at the film's own fixed lattice. r²SCAN found the structures, with the middle of a smooth cutoff at 330 eV in the searches and then at 540 eV. HSE06, DD-PBE0 and HISS are single points at those structures, at 510 eV. DD-PBE0 has 1/ε∞ = 0.256 of exact exchange, by the film's calculated ε∞, and HISS is a double range-separated hybrid. An even number of electrons was relaxed without spin, and then tested for a lower magnetic state in r²SCAN, but in the hybrids only at saddles with a narrow gap. \"HSE06, relaxed\" is no single point, but has each structure converged again in HSE06. At each charge DFT relaxed starting structures about the site, and for a full shell that stayed there a learned potential proposed more. The lowest form at the site was taken, which needn't be the lowest in the cell. Where hops were searched, it then settled, step by step, into any lower minimum that it reaches with its electrons kept, either over less than 0.2 eV or, if that minimum is no hop away, by a way no higher than its lowest hop. Values are for the settled form unless they say otherwise. Only forms with the H on metal were searched, and a hydroxyl beside trapped electrons may lie lower. Further electrons count as the defect's if a metal within 4.2 Å of the H has a good share of them, so their trap may be a new bond beside it. Some starts at −1 moved metals or an O by 1 to 3 Å to make room for one, and how fast such a form arises is unknown. The learned potential followed up only the first round of those starts, and only where that gave a new or lower form. A hop moves an O or H by over 1.5 Å to another site, or changes what an H is bonded to. It keeps any trapped electrons at every minimum and saddle on its way, and in r²SCAN has a barrier back of at least 0.15 eV. Its barrier is r²SCAN's highest saddle over the start, with no zero-point energy or correction for images. Where it has several, those within 0.1 eV of that one were tested too, and some lower ones, as where its prefactor is large. Its rate adds the waiting time over any of them that lengthens the wait by a quarter or more in some method. An untested one may still be the slowest. A rate is along that one way, and counts no time in any minimum but the start. A hop's end may fall further. A single hop may be undone, so these aren't the activation energies of diffusion. Climbing-image nudged elastic bands (NEBs) ran towards the likeliest neighbouring minima. A saddle was sought at each hump, and any that converged was relaxed down both sides, until saddles, or NEBs with no hump, joined the two ends, or a few rounds had run. The lowest hops found are given, with each sort of end in turn. Rates are from harmonic transition-state theory with quantum modes and no thermal expansion, times Skodje and Truhlar's tunnelling factor for a parabolic barrier. A prefactor is one saddle's rate divided by exp(−barrier/kT), so it includes the zero-point energy, which the barrier leaves out. Every method's rate has r²SCAN's prefactor, in which any other mode within 15 cm⁻¹ of zero counts as 15. The modes are the whole cell's, at the lower cutoff. Structures and charges are r²SCAN's. In, Ga and Zn count as bonded to O within 2.65, 2.35 and 2.5 Å, and to H within 2.45, 2.2 and 2.25. A bond to O is broken or made if it passes that by 0.15 Å on both sides. Coordinates are in Å from the O, the vacant site, the H or the middle of two H.", "film's_making": "The film is modelled by 7 cubic, periodic and stoichiometric cells of 162 atoms, with no surface and no hydrogen of their own. A learned potential cooled each from a melt, at 10 K/ps from 1,900 to 700 K, at no pressure. 1 more of this film's cells was dropped for beginning to crystallise. r²SCAN relaxed the cells to zero pressure, though a cube keeps a shear stress of about 1 GPa, and aged them: it put a vacancy (neutral, and +2) or a proton at each O, or a hydride beside each metal atom, relaxed, undid that and relaxed again, and kept any form that was over 0.04 eV lower with no O–O or metal–metal bond. A wider search can still find lower ones. A sputtered or ALD film isn't made so, and its structure may differ.", "known_errors": "At 34 sites r²SCAN's search was repeated with twice the effort and another seed. Of their 50 lowest barriers, 37 stayed within 0.05 eV. The rest moved by a median of 24%, and three several-fold, mostly as the defect began in another form. At the full cutoff and with opposite finite differences, 12 hops' r²SCAN prefactors moved by 0.08 of a decade (root mean square; 20%), but the harmonic approximation itself wasn't tested. Converged again in cells eight times as large, in r²SCAN at the lower cutoff, 61 barriers moved by 0.10 eV (root mean square; 12% of their mean), and most where the defect rearranges the film widely. Nine more had saddles whose filled level lay over r²SCAN's conduction edge or within 0.3 eV of it, and at least four of those ionised. Even with their electrons kept at the defect, the nine fell by 25% on average (17% in HSE06 at those structures), and two by over 75%. At the same structures, 31 r²SCAN barriers differed in VASP by 0.05 eV (root mean square; 6%). Against the RPA at the same structures, 36 barriers of defects with H were on average 12% lower in r²SCAN, and 7 to 8% in HSE06 and DD-PBE0, while HISS's scattered by 12%. For 24 of bare vacancies, the root mean square difference was 5% in HSE06 and DD-PBE0, 10% in r²SCAN and 14% in HISS.", "lab_check": "We found no measured barrier or rate that is known to be this defect's, so these values are unchecked. Models of films' anneals and transistors' drift that were built on like calculations have missed their tests against measurements.", "cell": {"atoms": "In30 Ga6 Zn36 O90", "side_Å": 12.75, "film's_density_g/cm³": 6.14}, "site": "cell 6, site 120 (In2Zn2), an O that was chosen at random, apart from its cell's others", "charges": [{"charge": "+1", "start": {"vacant_O_site_in_the_perfect_film": {"its_metals_(and_how_many_O_each_has)": "Zn at 1.99 Å (4 O), In at 2.05 Å (6 O), Zn at 2.12 Å (4 O), In at 2.31 Å (6 O)", "Bader_charge_e": -1.29, "electron's_potential_energy_over_the_mean_at_O_eV": 0.34}, "hydrogen_is": "H on metal", "hydrogen": [{"nearest_O_Å": 2.758, "its_metals": "Zn at 1.81 Å (3 O), In at 1.93 Å (5 O)", "Bader_charge_e": -0.46}]}, "search": "49 relaxations at neighbouring places, 32 NEBs and 38 saddles", "hops": [{"hop": "from H on metal to a hydroxyl", "saddles_on_the_way": 2, "H_moves_Å": [2.67], "film's_change": {"furthest_move": "In by 0.90 Å", "move_over_0.5_Å": "1 In, 1 Ga and 3 O", "bonds_broken": "2 In–O and 1 Ga–O", "bonds_made": "2 In–O and 1 Ga–O"}, "saddle": {"its_unstable_mode_moves_most": "H", "hydrogen": [{"nearest_O_Å": 1.712, "its_metals": "In at 1.77 Å (4 O)", "Bader_charge_e": -0.06}], "atoms_within_3.5_Å_of_the_moving_H_xyz": "H 0.00 0.00 0.00; O -1.04 -0.95 -0.98; In 0.69 1.59 -0.35; O 1.20 -1.95 1.04; Zn -2.42 -1.36 0.33; In 2.78 -0.59 0.85; Zn -0.31 -1.89 2.35; O 2.87 0.42 -0.96; O -1.06 2.88 -0.23; Zn -1.83 1.11 2.22; O -2.95 0.48 0.85; Zn -0.28 -2.41 -2.01; O 0.57 2.15 -2.40; O -0.76 -0.17 3.23", "imaginary_wavenumber_cm⁻¹": 836}, "end": {"hydrogen_is": "a hydroxyl", "hydrogen": [{"nearest_O_Å": 0.968, "next_O_Å": 2.5, "between_those_O_Å": 3.0, "nearest_O's_metals": "Zn at 2.04 Å (4 O), Zn at 2.06 Å (4 O), In at 2.23 Å (6 O)", "Bader_charge_e": 0.56}], "trapped_electrons": {"of_the_highest_filled_level": "In with 3 O has 26% (and gains 0.94 e), Zn with 3 O has 6% (and gains 0.13 e)", "closest_of_those_metals": "In–Zn at 3.35 Å, against 4.03 in the perfect film"}}, "end_over_the_start_eV": {"r²SCAN": -0.49, "HSE06": -0.61, "DD-PBE0": -0.61, "HISS": -0.58, "HSE06, relaxed": -0.6}, "barrier_eV": {"r²SCAN": 1.1, "HSE06": 1.11, "DD-PBE0": 1.12, "HISS": 1.21, "HSE06, relaxed": 1.12}, "barrier's_range_across_methods": {"eV": 0.12, "percent_of_their_mean": 10}, "zero-point_change_eV": 0.0, "rates": {"100 °C": {"prefactor_THz": 2.3, "log10_of_the_rate_per_second": {"r²SCAN": -2.4, "HSE06": -2.6, "DD-PBE0": -2.7, "HISS": -4.0, "HSE06, relaxed": -2.8}, "range_in_decades": 1.6, "H's_rate_over_D's": 1.8}, "250 °C": {"prefactor_THz": 1.9, "log10_of_the_rate_per_second": {"r²SCAN": 1.7, "HSE06": 1.6, "DD-PBE0": 1.5, "HISS": 0.6, "HSE06, relaxed": 1.5}, "range_in_decades": 1.1, "H's_rate_over_D's": 1.6}, "400 °C": {"prefactor_THz": 1.8, "log10_of_the_rate_per_second": {"r²SCAN": 4.0, "HSE06": 3.9, "DD-PBE0": 3.9, "HISS": 3.2, "HSE06, relaxed": 3.9}, "range_in_decades": 0.9, "H's_rate_over_D's": 1.5}}}, {"hop": "from H on metal to a hydroxyl", "saddles_on_the_way": 1, "H_moves_Å": [2.69], "film's_change": {"furthest_move": "Ga by 0.76 Å", "move_over_0.5_Å": "1 Ga, 1 In and 1 O", "bonds_broken": "2 In–O and 1 Ga–O", "bonds_made": "1 Ga–O"}, "saddle": {"its_unstable_mode_moves_most": "H", "hydrogen": [{"nearest_O_Å": 1.406, "next_O_Å": 2.47, "between_those_O_Å": 3.12, "nearest_O's_metals": "Zn at 2.09 Å (4 O), In at 2.14 Å (5 O), In at 2.20 Å (5 O)", "its_metals": "In at 1.97 Å (5 O), In at 2.27 Å (5 O)", "Bader_charge_e": 0.01}], "atoms_within_3.5_Å_of_the_moving_H_xyz": "H 0.00 0.00 0.00; O 0.38 -1.31 0.34; In -0.12 1.62 -1.12; In 2.25 -0.14 0.32; O -1.69 -0.32 -1.78; Zn -1.12 -1.50 1.78; O 2.15 0.65 -1.63; Zn 0.33 0.84 2.66; O -1.51 0.25 2.57; O 1.94 -0.12 2.45; Zn -3.04 -0.92 -0.47; Zn -2.57 1.50 1.51; Zn -0.98 -1.93 -2.68; In 0.70 -3.37 -0.10", "imaginary_wavenumber_cm⁻¹": 1278}, "end": {"hydrogen_is": "a hydroxyl", "hydrogen": [{"nearest_O_Å": 1.007, "next_O_Å": 1.72, "between_those_O_Å": 2.72, "nearest_O's_metals": "In at 2.17 Å (5 O), Zn at 2.20 Å (4 O), In at 2.27 Å (5 O)", "Bader_charge_e": 0.62}], "trapped_electrons": {"of_the_highest_filled_level": "In with 4 O has 22% (and gains 0.79 e), Zn with 3 O has 9% (and gains 0.20 e)", "closest_of_those_metals": "In–Zn at 3.23 Å, against 4.03 in the perfect film"}}, "end_over_the_start_eV": {"r²SCAN": -0.23, "HSE06": -0.33, "DD-PBE0": -0.32, "HISS": -0.2, "HSE06, relaxed": -0.32}, "barrier_eV": {"r²SCAN": 1.2, "HSE06": 1.19, "DD-PBE0": 1.21, "HISS": 1.41, "HSE06, relaxed": 1.18}, "barrier's_range_across_methods": {"eV": 0.22, "percent_of_their_mean": 18}, "zero-point_change_eV": -0.05, "rates": {"100 °C": {"prefactor_THz": 200.0, "log10_of_the_rate_per_second": {"r²SCAN": -1.9, "HSE06": -1.8, "DD-PBE0": -2.0, "HISS": -4.7, "HSE06, relaxed": -1.7}, "range_in_decades": 3.0, "H's_rate_over_D's": 3.6}, "250 °C": {"prefactor_THz": 72.0, "log10_of_the_rate_per_second": {"r²SCAN": 2.3, "HSE06": 2.4, "DD-PBE0": 2.2, "HISS": 0.3, "HSE06, relaxed": 2.4}, "range_in_decades": 2.1, "H's_rate_over_D's": 2.1}, "400 °C": {"prefactor_THz": 51.0, "log10_of_the_rate_per_second": {"r²SCAN": 4.8, "HSE06": 4.8, "DD-PBE0": 4.7, "HISS": 3.2, "HSE06, relaxed": 4.8}, "range_in_decades": 1.7, "H's_rate_over_D's": 1.7}}}, {"hop": "H moves among the metals", "saddles_on_the_way": 1, "H_moves_Å": [4.78], "film's_change": {"furthest_move": "O by 1.19 Å", "move_over_0.5_Å": "1 O", "bonds_broken": "1 Zn–O", "bonds_made": "1 Zn–O"}, "saddle": {"its_unstable_mode_moves_most": "H", "hydrogen": [{"nearest_O_Å": 2.394, "its_metals": "Zn at 1.56 Å (3 O), Zn at 1.69 Å (4 O)", "Bader_charge_e": -0.39}], "atoms_within_3.5_Å_of_the_moving_H_xyz": "H 0.00 0.00 0.00; Zn -1.08 0.03 -1.13; Zn 0.79 -0.85 1.23; O 0.41 0.93 2.17; Zn -0.73 2.04 1.03; O 2.41 -0.80 -0.09; O 0.43 0.56 -2.44; O -0.47 -2.34 0.93; O -1.90 1.67 -0.43; O -2.52 -0.65 -2.20; Zn 2.24 1.39 2.24; In 1.80 2.18 -2.06", "imaginary_wavenumber_cm⁻¹": 75}, "end": {"hydrogen_is": "H on metal", "hydrogen": [{"nearest_O_Å": 2.157, "its_metals": "Zn at 1.57 Å (3 O), In at 2.06 Å (5 O)", "Bader_charge_e": -0.39}]}, "end_over_the_start_eV": {"r²SCAN": 1.54, "HSE06": 1.58, "DD-PBE0": 1.58, "HISS": 1.58, "HSE06, relaxed": 1.6}, "barrier_eV": {"r²SCAN": 1.88, "HSE06": 1.92, "DD-PBE0": 1.92, "HISS": 1.91, "HSE06, relaxed": 1.92}, "barrier's_range_across_methods": {"eV": 0.04, "percent_of_their_mean": 2}, "zero-point_change_eV": 0.06, "rates": {"100 °C": {"prefactor_THz": 0.15, "log10_of_the_rate_per_second": {"r²SCAN": -14.2, "HSE06": -14.7, "DD-PBE0": -14.8, "HISS": -14.6, "HSE06, relaxed": -14.8}, "range_in_decades": 0.6, "H's_rate_over_D's": 0.8}, "250 °C": {"prefactor_THz": 0.25, "log10_of_the_rate_per_second": {"r²SCAN": -6.7, "HSE06": -7.1, "DD-PBE0": -7.1, "HISS": -7.0, "HSE06, relaxed": -7.1}, "range_in_decades": 0.4, "H's_rate_over_D's": 0.8}, "400 °C": {"prefactor_THz": 0.32, "log10_of_the_rate_per_second": {"r²SCAN": -2.6, "HSE06": -2.9, "DD-PBE0": -2.9, "HISS": -2.8, "HSE06, relaxed": -2.9}, "range_in_decades": 0.3, "H's_rate_over_D's": 0.9}}}]}], "note_on_the_runs": "A run of rough relaxations has up to four, with the time of all and the steps of the longest.", "run_times": ["rough r²SCAN relaxations of a search, in our DFT code, 16 runs (162 atoms): 302 to 649 s each on 8 vCPUs (AMD EPYC).", "rough r²SCAN bands, with their saddles and descents, in our DFT code, 32 runs (162 atoms): 265 to 1,447 s each on 8 vCPUs (AMD EPYC, Intel Xeon).", "r²SCAN saddle search and single point, in our DFT code, 3 runs (162 atoms): 187 to 319 s each on 8 vCPUs (AMD EPYC).", "single points in HSE06, DD-PBE0, HISS, with the search for lower states, in our DFT code, 6 runs (162 atoms): 36 to 41 s each on one H200.", "HSE06 saddle search and single point, in our DFT code, 3 runs (162 atoms): 26 to 35 s each on one H200.", "r²SCAN relaxation and single point, in our DFT code, 3 runs (162 atoms): 181 to 256 s each on 8 vCPUs (AMD EPYC).", "HSE06 relaxation and single point, in our DFT code, 3 runs (162 atoms): 20 to 31 s each on one H200.", "the whole cell's rough r²SCAN force constants, by finite differences, in our DFT code, 4 runs (162 atoms): 141 to 169 s each on one H200."]}